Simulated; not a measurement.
{"material": "Fm-3m PbSe(100) on P4/nmm SnO(001)", "family": "junctions of semiconductors and insulators", "design": {"substrate": "SnO", "film": "PbSe", "fit": 1}, "method": "One abrupt interface between two stoichiometric slabs in vacuum, at 0 K, with the film strained to the substrate. Indices are on the axes of each space group's standard setting. Each crystal was relaxed beforehand in r²SCAN+rVV10 in VASP. The learned potential PET-MAD ranked its faces and endings, and with D3 chose the arrangement, and but for magnetic metals and some other magnets set the film's thinning and inner displacements and each slab's far face, which DFT holds as they are. r²SCAN+rVV10 in our DFT code (PAW, 480 eV, dipole correction) relaxed up to 6 Å on each side of the interface, and the same atoms of each slab alone, for up to three pairs of endings. The values are those of the pair with the highest work of separation less the cost of its two cuts, which is the potential's. Band edges are those of the unstrained bulk crystals in HSE06, plus any spin–orbit shift, lined up by the atoms' potentials in each slab's middle, and followed to the interface along any field there. The spin–orbit shifts of SnO and PbSe are HSE06's own, on that build. They're how far the whole zone's edges move, against the mean potential, when the coupling is turned on.", "check_against_measurements": {"summary": "The valence offsets were compared with published measurements on 103 pairs, whatever face was measured, and the conduction offsets on 40, many of them derived from measured gaps. They were 0.91 and 0.93 eV off (root mean square). Half of the valence offsets were within 0.38 eV, but 19 missed by over 1 eV, and the worst by 3.9 eV. Sorted afterwards, those with a face that is said to be made neutral by a partly filled plane, or with a warning of a field, did no better than predicting no change, and those with a gap of over 6 eV were about 1.2 eV off. The work and the dipole are unchecked. About a fifth of the library was added after this comparison: most of its magnets, ordered alloys and semimetals, every crystal of over 24 atoms, and those with Pr, Nd or a noble gas.", "properties": {"valence offset": {"bar": "missed, with a mean error in a change of 0.92 eV, against a bar of 0.35 and 1.76 for predicting no change", "least_change_taken_as_resolved": "0.95 eV"}, "conduction offset": {"bar": "missed, with a mean error in a change of 0.70 eV, against a bar of 0.35 and 1.42 for predicting no change", "least_change_taken_as_resolved": "0.95 eV"}}}, "known_limit": "Our DFT code often warns that a k-mesh, which is shifted off Γ, lacks the crystal's symmetry. For 107 bulk crystals with that warning, the HSE06 gaps were within 0.1 eV of VASP's. Its effect on the slabs is untested.", "warnings": ["Nothing tests how far the two crystals would react in time, or whether this interface could be grown. Other faces, endings or oxygen contents can give very different values."], "caution": "Some of these results are doubtful; see the notes after them.", "substrate": {"formula": "SnO", "space_group": "P4/nmm", "lattice_lengths_A": [3.797, 3.797, 4.771], "face": "(001)", "cells_in_the_ending": 1, "outer_planes_before_relaxing": "Sn, O₂ at 1.2 Å, Sn at 2.3 Å", "on_the_relaxed_bare_face": "each element's outermost atom lies at a depth of 0.0 Å for Sn and 1.2 Å for O", "hse06_gap_eV": 0.24, "r2scan_rvv10_gap_without_spin_orbit_coupling_eV": -0.01, "spin_orbit_coupling_included": true, "bare_ionisation_energy_eV": 4.36, "bare_electron_affinity_eV": 4.13}, "film": {"formula": "PbSe", "space_group": "Fm-3m", "lattice_lengths_A": [6.145, 6.145, 6.145], "face": "(100)", "cells_in_the_ending": 1, "outer_planes_before_relaxing": "PbSe, PbSe at 3.1 Å", "on_the_relaxed_bare_face": "each element's outermost atom lies at a depth of 0.0 Å for Se and 0.0 Å for Pb", "note": "The lattice lengths are the unstrained crystal's, and the bare levels the strained film's.", "hse06_gap_eV": 0.15, "r2scan_rvv10_gap_without_spin_orbit_coupling_eV": 0.57, "spin_orbit_coupling_included": true, "bare_ionisation_energy_eV": 4.36, "bare_electron_affinity_eV": 4.2}, "fit": "4 cells of PbSe(100) on 5 of SnO(001), with [01-1] along [120], in 72.1 Å² and 164 atoms; the film is strained by −2.3% and −2.3% in the plane and +0.8% along its normal", "values": {"valence_offset_eV": 0.16, "conduction_offset_eV": 0.08, "work_of_separation_J_per_m2": 0.33, "shortest_distance_across_A": 3.53, "interface_dipole_eV": 0.16, "alignment": "between types I and II, as the two conduction edges are nearly level"}, "standard_errors": {"valence_offset_eV": 0.2, "conduction_offset_eV": 0.2, "interface_dipole_eV": 0.2}, "definitions": {"valence_offset_eV": "The film's valence edge less the substrate's.", "conduction_offset_eV": "The film's conduction edge less the substrate's.", "work_of_separation_J_per_m2": "The energy to part the interface into two relaxed slabs, with the film still strained.", "shortest_distance_across_A": "The shortest distance between an atom of the substrate and one of the film.", "interface_dipole_eV": "How far joining raises the film's levels against the substrate's, from where a common vacuum level puts them.", "standard_errors": "Rough allowances for tied endings, a field in a slab, charge in r²SCAN's bands or a semimetal's gap on the k-mesh. They aren't statistical, and leave out the method's own error."}, "search": ["the learned potential PET-MAD, with D3's dispersion, relaxed 32 placings, and has a work of separation of 0.37 J/m² for this one", "SnO ends, before relaxing and in one cell of its face, in Sn, O₂ at 1.2 Å, Sn at 2.3 Å", "PbSe ends, before relaxing and in one cell of its face, in PbSe, PbSe at 3.1 Å"], "other_endings": [], "bonding": "shortest distance across 3.53 Å (Pb–Sn, the film's atom first); contacts within 1.17 times their covalent radii and 0.7 Å of both atoms' shortest: none", "structure": {"cell_A": [[3.797, 7.594, 0.0], [-7.594, 3.797, 0.0], [0.0, 0.0, 60.48]], "symbols": "Sn O O Sn Sn O O Sn Sn O O Sn Sn O O Sn Sn O O Sn Sn O O Sn Sn O O Sn Sn O O Sn Sn O O Sn Sn O O Sn Sn O O Sn Sn O O Sn Sn O O Sn Sn O O Sn Sn O O Sn Sn O O Sn Sn O O Sn Sn O O Sn Sn O O Sn Sn O O Sn Sn O O Sn Sn O O Sn Sn O O Sn Sn O O Sn Sn O O Sn Pb Se Pb Se Pb Se Pb Se Pb Se Pb Se Pb Se Pb Se Pb Se Pb Se Pb Se Pb Se Pb Se Pb Se Pb Se Pb Se Pb Se Pb Se Pb Se Pb Se Pb Se Pb Se Pb Se Pb Se Pb Se Pb Se Pb Se Pb Se Pb Se Pb Se Pb Se Pb Se", "substrate_atoms": 100, "positions_from_the_learned_potential_A": [[-3.8, 5.7, 6.86], [-3.8, 3.8, 8.02], [-1.9, 5.7, 8.02], [-1.9, 3.8, 9.17], [-3.8, 5.7, 11.77], [-3.8, 3.8, 12.92], [-1.9, 5.7, 12.92], [-1.9, 3.8, 14.07], [-3.8, 5.7, 16.54], [-3.8, 3.8, 17.69], [-1.9, 5.7, 17.69], [-1.9, 3.8, 18.84], [-3.8, 5.7, 21.31], [-3.8, 3.8, 22.46], [-1.9, 5.7, 22.46], [-1.9, 3.8, 23.61], [-3.8, 5.69, 26.26], [-3.74, 3.78, 27.41], [-1.89, 5.75, 27.41], [-1.84, 3.82, 28.55], [-3.8, 9.5, 6.86], [-3.8, 7.6, 8.02], [-1.9, 9.5, 8.02], [-1.9, 7.6, 9.17], [-3.8, 9.49, 11.77], [-3.8, 7.59, 12.92], [-1.9, 9.49, 12.92], [-1.9, 7.59, 14.07], [-3.8, 9.49, 16.54], [-3.8, 7.59, 17.69], [-1.9, 9.49, 17.69], [-1.9, 7.59, 18.84], [-3.8, 9.49, 21.31], [-3.8, 7.59, 22.46], [-1.9, 9.49, 22.46], [-1.9, 7.59, 23.61], [-3.83, 9.49, 26.25], [-3.85, 7.6, 27.41], [-1.89, 9.49, 27.32], [-1.92, 7.63, 28.55], [-0.0, 1.9, 6.86], [-0.01, 0.0, 8.02], [-5.7, 5.7, 8.02], [-5.7, 3.8, 9.17], [-0.0, 1.9, 11.77], [0.0, 0.0, 12.92], [-5.7, 5.7, 12.92], [-5.7, 3.8, 14.07], [-0.0, 1.9, 16.54], [0.0, 0.0, 17.69], [-5.7, 5.7, 17.69], [-5.7, 3.8, 18.84], [-0.0, 1.9, 21.31], [0.0, 0.0, 22.46], [-5.7, 5.7, 22.46], [-5.7, 3.8, 23.61], [0.0, 1.85, 26.25], [-3.81, 11.35, 27.46], [-5.7, 5.63, 27.42], [-5.67, 3.74, 28.55], [-0.0, 5.7, 6.86], [-0.01, 3.8, 8.02], [1.89, 5.7, 8.02], [1.89, 3.8, 9.17], [-0.0, 5.7, 11.77], [-0.0, 3.8, 12.92], [1.9, 5.7, 12.92], [1.9, 3.8, 14.07], [-0.0, 5.7, 16.54], [-0.0, 3.8, 17.69], [1.9, 5.7, 17.69], [1.9, 3.8, 18.84], [-0.0, 5.7, 21.31], [-0.0, 3.8, 22.46], [1.9, 5.7, 22.46], [1.9, 3.8, 23.61], [0.01, 5.73, 26.25], [0.01, 3.79, 27.32], [1.87, 5.71, 27.47], [1.86, 3.77, 28.55], [-3.8, 1.9, 6.86], [-0.01, 7.6, 8.02], [-1.9, 1.9, 8.02], [1.89, 7.6, 9.17], [-0.0, 9.49, 11.77], [-0.0, 7.59, 12.92], [-1.9, 1.9, 12.92], [1.9, 7.59, 14.07], [-0.0, 9.49, 16.54], [-0.0, 7.59, 17.69], [-1.9, 1.9, 17.69], [1.9, 7.59, 18.84], [-0.0, 9.49, 21.31], [-0.0, 7.59, 22.46], [-1.9, 1.9, 22.46], [1.9, 7.59, 23.61], [-3.75, 1.89, 26.25], [0.02, 7.63, 27.46], [-1.86, 1.88, 27.46], [1.9, 7.59, 28.58], [-0.91, 6.67, 53.6], [-3.75, 5.72, 53.62], [-3.76, 5.73, 50.7], [-0.9, 6.67, 50.69], [-0.91, 6.68, 47.49], [-3.76, 5.73, 47.49], [-3.76, 5.73, 44.39], [-0.91, 6.68, 44.39], [-0.91, 6.68, 41.3], [-3.76, 5.73, 41.3], [-3.76, 5.73, 38.2], [-0.91, 6.68, 38.2], [-0.9, 6.67, 35.0], [-3.75, 5.72, 34.95], [-3.76, 5.73, 32.02], [-0.89, 6.65, 32.1], [-2.81, 2.88, 53.6], [-1.85, 9.51, 53.62], [-1.86, 9.52, 50.7], [-2.8, 2.88, 50.69], [-2.81, 2.88, 47.49], [-1.86, 9.52, 47.49], [-1.86, 9.52, 44.39], [-2.81, 2.88, 44.39], [-2.81, 2.88, 41.3], [-1.86, 9.52, 41.3], [-1.86, 9.52, 38.2], [-2.81, 2.88, 38.2], [-2.81, 2.87, 35.0], [-1.85, 9.52, 34.98], [-1.86, 9.53, 31.96], [-2.82, 2.85, 32.1], [-4.71, 8.57, 53.6], [0.05, 3.82, 53.62], [0.04, 3.83, 50.7], [-4.7, 8.57, 50.69], [-4.7, 8.57, 47.49], [0.04, 3.83, 47.49], [0.04, 3.83, 44.39], [-4.7, 8.57, 44.39], [-4.7, 8.57, 41.3], [0.04, 3.83, 41.3], [0.04, 3.83, 38.2], [-4.7, 8.57, 38.2], [-4.7, 8.58, 35.0], [0.05, 3.82, 34.98], [0.04, 3.83, 31.96], [-4.69, 8.58, 32.1], [-6.61, 4.78, 53.6], [1.94, 7.62, 53.62], [1.94, 7.62, 50.7], [-6.6, 4.77, 50.69], [-6.6, 4.78, 47.49], [1.94, 7.62, 47.49], [1.94, 7.62, 44.39], [-6.6, 4.78, 44.39], [-6.6, 4.78, 41.3], [1.94, 7.62, 41.3], [1.94, 7.62, 38.2], [-6.6, 4.78, 38.2], [-6.61, 4.78, 35.0], [1.94, 7.62, 35.12], [1.94, 7.62, 32.09], [-6.62, 4.79, 32.1]], "relaxed_positions_A": [[-3.8, 5.7, 6.86], [-3.8, 3.8, 8.02], [-1.9, 5.7, 8.02], [-1.9, 3.8, 9.17], [-3.8, 5.7, 11.77], [-3.8, 3.8, 12.92], [-1.9, 5.7, 12.92], [-1.9, 3.8, 14.07], [-3.8, 5.7, 16.54], [-3.8, 3.8, 17.69], [-1.9, 5.7, 17.69], [-1.9, 3.8, 18.84], [-3.8, 5.7, 21.31], [-3.8, 3.8, 22.46], [-1.9, 5.7, 22.46], [-1.9, 3.8, 23.61], [-3.8, 5.69, 26.17], [-3.74, 3.79, 27.32], [-1.89, 5.75, 27.32], [-1.86, 3.82, 28.48], [-3.8, 9.5, 6.86], [-3.8, 7.6, 8.02], [-1.9, 9.5, 8.02], [-1.9, 7.6, 9.17], [-3.8, 9.49, 11.77], [-3.8, 7.59, 12.92], [-1.9, 9.49, 12.92], [-1.9, 7.59, 14.07], [-3.8, 9.49, 16.54], [-3.8, 7.59, 17.69], [-1.9, 9.49, 17.69], [-1.9, 7.59, 18.84], [-3.8, 9.49, 21.31], [-3.8, 7.59, 22.46], [-1.9, 9.49, 22.46], [-1.9, 7.59, 23.61], [-3.83, 9.5, 26.18], [-3.85, 7.6, 27.32], [-1.9, 9.49, 27.26], [-1.93, 7.63, 28.48], [-0.0, 1.9, 6.86], [-0.01, 0.0, 8.02], [-5.7, 5.7, 8.02], [-5.7, 3.8, 9.17], [0.0, 1.9, 11.77], [0.0, 0.0, 12.92], [-5.7, 5.7, 12.92], [-5.7, 3.8, 14.07], [0.0, 1.9, 16.54], [0.0, 0.0, 17.69], [-5.7, 5.7, 17.69], [-5.7, 3.8, 18.84], [0.0, 1.9, 21.31], [0.0, 0.0, 22.46], [-5.7, 5.7, 22.46], [-5.7, 3.8, 23.61], [-0.0, 1.86, 26.18], [-3.81, 11.36, 27.38], [-5.7, 5.64, 27.33], [-5.67, 3.75, 28.48], [-0.0, 5.7, 6.86], [-0.01, 3.8, 8.02], [1.89, 5.7, 8.02], [1.89, 3.8, 9.17], [0.0, 5.7, 11.77], [0.0, 3.8, 12.92], [1.9, 5.7, 12.92], [1.9, 3.8, 14.07], [0.0, 5.7, 16.54], [0.0, 3.8, 17.69], [1.9, 5.7, 17.69], [1.9, 3.8, 18.84], [0.0, 5.7, 21.31], [0.0, 3.8, 22.46], [1.9, 5.7, 22.46], [1.9, 3.8, 23.61], [0.01, 5.73, 26.18], [0.0, 3.8, 27.25], [1.87, 5.71, 27.39], [1.86, 3.77, 28.48], [-3.8, 1.9, 6.86], [-0.01, 7.6, 8.02], [-1.9, 1.9, 8.02], [1.89, 7.6, 9.17], [0.0, 9.49, 11.77], [0.0, 7.59, 12.92], [-1.9, 1.9, 12.92], [1.9, 7.59, 14.07], [0.0, 9.49, 16.54], [0.0, 7.59, 17.69], [-1.9, 1.9, 17.69], [1.9, 7.59, 18.84], [0.0, 9.49, 21.31], [0.0, 7.59, 22.46], [-1.9, 1.9, 22.46], [1.9, 7.59, 23.61], [-3.76, 1.89, 26.18], [0.02, 7.62, 27.39], [-1.86, 1.88, 27.38], [1.9, 7.59, 28.52], [-0.91, 6.67, 53.5], [-3.75, 5.71, 53.51], [-3.75, 5.72, 50.59], [-0.9, 6.67, 50.58], [-0.91, 6.67, 47.38], [-3.75, 5.72, 47.38], [-3.75, 5.72, 44.29], [-0.91, 6.67, 44.29], [-0.91, 6.67, 41.19], [-3.75, 5.72, 41.19], [-3.75, 5.72, 38.09], [-0.91, 6.67, 38.09], [-0.9, 6.67, 34.94], [-3.75, 5.72, 34.82], [-3.75, 5.72, 31.92], [-0.89, 6.66, 32.02], [-2.81, 2.87, 53.5], [-1.85, 9.51, 53.51], [-1.86, 9.52, 50.59], [-2.8, 2.87, 50.58], [-2.8, 2.87, 47.38], [-1.86, 9.52, 47.38], [-1.86, 9.52, 44.29], [-2.8, 2.87, 44.29], [-2.8, 2.87, 41.19], [-1.86, 9.52, 41.19], [-1.86, 9.52, 38.09], [-2.8, 2.87, 38.09], [-2.8, 2.87, 34.94], [-1.86, 9.52, 34.89], [-1.86, 9.52, 31.95], [-2.82, 2.85, 32.02], [-4.71, 8.57, 53.5], [0.05, 3.81, 53.51], [0.04, 3.82, 50.59], [-4.7, 8.57, 50.58], [-4.7, 8.57, 47.38], [0.04, 3.82, 47.38], [0.04, 3.82, 44.29], [-4.7, 8.57, 44.29], [-4.7, 8.57, 41.19], [0.04, 3.82, 41.19], [0.04, 3.82, 38.09], [-4.7, 8.57, 38.09], [-4.71, 8.57, 34.94], [0.04, 3.82, 34.89], [0.04, 3.82, 31.95], [-4.69, 8.59, 32.01], [-6.61, 4.77, 53.5], [1.95, 7.61, 53.51], [1.94, 7.62, 50.59], [-6.6, 4.77, 50.58], [-6.6, 4.77, 47.38], [1.94, 7.62, 47.38], [1.94, 7.62, 44.29], [-6.6, 4.77, 44.29], [-6.6, 4.77, 41.19], [1.94, 7.62, 41.19], [1.94, 7.62, 38.09], [-6.6, 4.77, 38.09], [-6.61, 4.77, 34.94], [1.94, 7.62, 35.02], [1.94, 7.62, 32.05], [-6.62, 4.79, 32.02]], "largest_force_eV_per_A": 0.063}, "notes_on_the_results": {"warnings": ["r²SCAN all but closes SnO's gap, so its edges are less sure.", "Spin–orbit coupling may close or invert PbSe's gap, so its edges may be out by a few tenths of an eV.", "In r²SCAN's narrower gaps the two crystals' bands overlap, so charge that passes between them may make the offsets too small.", "The comparison with measurements had no search of the whole zone, and took every spin–orbit shift from r²SCAN, so it doesn't test how the edges of SnO and PbSe are found here."]}, "run_times": ["structure search with the learned potential PET-MAD and D3 (164 atoms): 366 s on 16 vCPUs (AMD EPYC).", "r²SCAN+rVV10 potentials and edges of a bulk crystal in our DFT code, 2 runs (2 to 4 atoms): 4 to 7 s each on 16 vCPUs (AMD EPYC, Intel Xeon).", "HSE06 band edges of a bulk crystal in our DFT code, 2 runs (2 to 4 atoms): 6 to 8 s each on 16 vCPUs (AMD EPYC).", "r²SCAN+rVV10 relaxation of a slab in our DFT code, 3 runs (64 to 164 atoms): 64 to 339 s each on 16 vCPUs (AMD EPYC, Intel Xeon).", "r²SCAN+rVV10 single point of a slab in our DFT code (164 atoms): 274 s on 60 vCPUs (AMD EPYC).", "r²SCAN+rVV10 single point of a slab in our DFT code, 2 runs (64 to 100 atoms): 114 to 125 s each on 16 vCPUs (AMD EPYC, Intel Xeon).", "HSE06 band edges of SnO, at listed points and over the zone, in our DFT code (4 atoms): 9 s on 16 vCPUs (AMD EPYC).", "HSE06 band edges of SnO over the zone, without and with spin–orbit coupling, each started from r²SCAN, in our DFT code (4 atoms): 87 s on 16 vCPUs (Intel Xeon).", "HSE06 band edges of PbSe, at listed points and over the zone, in our DFT code (2 atoms): 9 s on 16 vCPUs (Intel Xeon).", "HSE06 band edges of PbSe over the zone, without and with spin–orbit coupling, each started from r²SCAN, in our DFT code (2 atoms): 41 s on 16 vCPUs (Intel Xeon)."]}